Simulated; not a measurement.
{"material": "Cmc2₁ SrBi₂Ta₂O₉(110) on Fm-3m Li₂O(111)", "family": "junctions of semiconductors and insulators", "design": {"substrate": "Li2O", "film": "SrBi2Ta2O9", "fit": 1}, "method": "One abrupt interface between two stoichiometric slabs in vacuum, at 0 K, with the film strained to the substrate. Indices are on the axes of each space group's standard setting. Each crystal was relaxed beforehand in r²SCAN+rVV10 in VASP. The learned potential PET-MAD ranked its faces and endings, and with D3 chose the arrangement, and but for magnetic metals and some other magnets set the film's thinning and inner displacements and each slab's far face, which DFT holds as they are. r²SCAN+rVV10 in our DFT code (PAW, 480 eV, dipole correction) relaxed up to 6 Å on each side of the interface, and the same atoms of each slab alone, for up to three pairs of endings. The values are those of the pair with the highest work of separation less the cost of its two cuts, which is the potential's less what the bare slabs gain in DFT. Band edges are those of the unstrained bulk crystals in HSE06, plus any spin–orbit shift from r²SCAN in VASP, lined up by the atoms' potentials in each slab's middle, and followed to the interface along any field there.", "check_against_measurements": {"summary": "The valence offsets were compared with published measurements on 103 pairs, whatever face was measured, and the conduction offsets on 40, many of them derived from measured gaps. They were 0.91 and 0.93 eV off (root mean square). Half of the valence offsets were within 0.38 eV, but 19 missed by over 1 eV, and the worst by 3.9 eV. Sorted afterwards, those with a face that is said to be made neutral by a partly filled plane, or with a warning of a field, did no better than predicting no change, and those with a gap of over 6 eV were about 1.2 eV off. The work and the dipole are unchecked. About a fifth of the library was added after this comparison: most of its magnets, ordered alloys and semimetals, every crystal of over 24 atoms, and those with Pr, Nd or a noble gas.", "properties": {"valence offset": {"bar": "missed, with a mean error in a change of 0.92 eV, against a bar of 0.35 and 1.76 for predicting no change", "least_change_taken_as_resolved": "0.95 eV"}, "conduction offset": {"bar": "missed, with a mean error in a change of 0.70 eV, against a bar of 0.35 and 1.42 for predicting no change", "least_change_taken_as_resolved": "0.95 eV"}}}, "known_limit": "Our DFT code often warns that a k-mesh, which is shifted off Γ, lacks the crystal's symmetry. For 107 bulk crystals with that warning, the HSE06 gaps were within 0.1 eV of VASP's. Its effect on the slabs is untested.", "warnings": ["Only those faces of SrBi₂Ta₂O₉ that have small cells were tried, so it may have one of lower energy.", "Nothing tests how far the two crystals would react in time, or whether this interface could be grown. Other faces, endings or oxygen contents can give very different values."], "caution": "Some of these results are doubtful; see the notes after them.", "substrate": {"formula": "Li2O", "space_group": "Fm-3m", "lattice_lengths_A": [4.565, 4.565, 4.565], "face": "(111)", "cells_in_the_ending": 1, "outer_planes_before_relaxing": "Li, O at 0.7 Å, Li at 1.3 Å, Li at 2.6 Å", "on_the_relaxed_bare_face": "each element's outermost atom lies at a depth of 0.0 Å for Li and 0.6 Å for O", "hse06_gap_eV": 6.67, "r2scan_rvv10_gap_without_spin_orbit_coupling_eV": 5.72, "spin_orbit_coupling_included": false, "bare_ionisation_energy_eV": 4.97, "bare_electron_affinity_eV": -1.69}, "film": {"formula": "SrBi2Ta2O9", "space_group": "Cmc2_1", "lattice_lengths_A": [24.755, 5.533, 5.518], "face": "(110)", "cells_in_the_ending": 1, "outer_planes_before_relaxing": "O, BiO at 0.8 Å, TaO₂ at 1.3 Å, SrO₂ at 1.7 Å (the cut goes through a plane of BiO₂, and leaves it partly filled, with O)", "on_the_relaxed_bare_face": "each element's outermost atom lies at a depth of 0.0 Å for O, 0.9 Å for Bi, 1.2 Å for Ta and 1.3 Å for Sr", "note": "The lattice lengths are the unstrained crystal's, and the bare levels the strained film's.", "hse06_gap_eV": 3.74, "r2scan_rvv10_gap_without_spin_orbit_coupling_eV": 2.9, "spin_orbit_coupling_included": true, "bare_ionisation_energy_eV": 7.14, "bare_electron_affinity_eV": 3.41}, "fit": "1 cell of SrBi₂Ta₂O₉(110) on 8 of Li₂O(111), with [001] along [1-21], in 72.2 Å² and 280 atoms; the film is strained by +1.8% and +1.3% in the plane and −0.6% along its normal", "values": {"valence_offset_eV": -0.9, "conduction_offset_eV": -3.83, "work_of_separation_J_per_m2": 0.77, "shortest_distance_across_A": 1.76, "interface_dipole_eV": 1.27, "alignment": "staggered (type II), with the lower conduction edge in SrBi₂Ta₂O₉ and the higher valence edge in Li₂O"}, "standard_errors": {"work_of_separation_J_per_m2": 0.02, "valence_offset_eV": 0.06, "conduction_offset_eV": 0.06, "interface_dipole_eV": 0.04, "shortest_distance_across_A": 0.02}, "definitions": {"valence_offset_eV": "The film's valence edge less the substrate's.", "conduction_offset_eV": "The film's conduction edge less the substrate's.", "work_of_separation_J_per_m2": "The energy to part the interface into two relaxed slabs, with the film still strained.", "shortest_distance_across_A": "The shortest distance between an atom of the substrate and one of the film.", "interface_dipole_eV": "How far joining raises the film's levels against the substrate's, from where a common vacuum level puts them.", "standard_errors": "Rough allowances for tied endings, a field in a slab, charge in r²SCAN's bands or a semimetal's gap on the k-mesh. They aren't statistical, and leave out the method's own error."}, "search": ["the learned potential PET-MAD, with D3's dispersion, relaxed 48 placings of 3 pairs of endings, and has a work of separation of 0.87 J/m² for this one", "Li₂O ends, before relaxing and in one cell of its face, in Li, O at 0.7 Å, Li at 1.3 Å, Li at 2.6 Å", "SrBi₂Ta₂O₉ ends, before relaxing and in one cell of its face, in O, BiO at 0.8 Å, TaO₂ at 1.3 Å, SrO₂ at 1.7 Å (the cut goes through a plane of BiO₂, and leaves it partly filled, with O)"], "other_endings": ["in the same DFT with SrBi₂Ta₂O₉ ending in O, BiO at 1.0 Å, TaO₂ at 1.5 Å, SrO₂ at 1.9 Å (the cut goes through a plane of BiO₃, and leaves it partly filled, with O), which ranks 0.04 J/m² behind: valence offset −1.03 eV, conduction offset −3.96 eV, dipole +1.35 eV and work of separation 0.74 J/m², with a bare ionisation energy of 7.35 eV for SrBi₂Ta₂O₉ and O–Li nearest across (its joined cell's furthest atom, of O, moved 0.97 Å)", "in the same DFT with SrBi₂Ta₂O₉ ending in BiO, O at 0.4 Å, O at 0.7 Å, Ta at 1.2 Å (the cut goes through a plane of BiO₃, and leaves it partly filled, with BiO), which ranks 0.10 J/m² behind: valence offset −0.41 eV, conduction offset −3.34 eV, dipole +1.54 eV and work of separation 0.69 J/m², with a bare ionisation energy of 6.92 eV for SrBi₂Ta₂O₉ and O–Li nearest across (its joined cell's furthest atom, of Li, moved 2.28 Å; less sure, for a rearranged joined cell, a rearranged bare slab and the start of a reaction or of mixing)", "another pair of endings ties with the first, in this ranking or in the potential's alone, so its values could have come first"], "bonding": "shortest distance across 1.76 Å (O–Li, the film's atom first); contacts within 1.17 times their covalent radii and 0.7 Å of both atoms' shortest: O–Li 8.3 per nm² at 1.76–2.12 Å, Ta–O 1.4 per nm² at 1.92 Å, Bi–Li 1.4 per nm² at 2.70 Å, Sr–O 1.4 per nm² at 3.05 Å, Sr–Li 2.8 per nm² at 3.13–3.73 Å", "structure": {"cell_A": [[0.0, 5.591, 0.0], [-12.911, 0.0, 0.0], [0.0, 0.0, 53.76]], "symbols": "Li O Li Li O Li Li O Li Li O Li Li O Li Li O Li Li O Li Li O Li Li O Li Li O Li Li O Li Li O Li Li O Li Li O Li Li O Li Li O Li Li O Li Li O Li Li O Li Li O Li Li O Li Li O Li Li O Li Li O Li Li O Li Li O Li Li O Li Li O Li Li O Li Li O Li Li O Li Li O Li Li O Li Li O Li Li O Li Li O Li Li O Li Li O Li Li O Li Li O Li Li O Li Li O Li Li O Li Li O Li Li O Li Li O Li Li O Li Li O Li Li O Li Li O Li Li O Li Li O Li Li O Li Li O Li Li O Li Li O Li O Bi O O Ta O O Sr O Ta O O O Bi Bi O O O Ta O Sr O O Ta O O Bi O O Bi O O Ta O O Sr O Ta O O O Bi Bi O O O Ta O Sr O O Ta O O Bi O O Bi O O Ta O O Sr O Ta O O O Bi Bi O O O Ta O Sr O O Ta O O Bi O O Bi O O Ta O O Sr O Ta O O O Bi Bi O O O Ta O Sr O O Ta O O Bi O", "substrate_atoms": 168, "positions_from_the_learned_potential_A": [[-9.68, 1.86, 6.84], [-11.29, 2.79, 7.46], [-8.06, 0.93, 8.12], [-11.3, 2.79, 9.43], [-8.06, 0.93, 10.09], [-9.68, 1.86, 10.74], [-8.07, 0.93, 12.04], [-9.68, 1.86, 12.7], [-11.3, 2.8, 13.36], [-9.68, 1.86, 14.68], [-11.3, 2.8, 15.34], [-8.07, 0.93, 16.0], [-11.3, 2.8, 17.31], [-8.07, 0.93, 17.97], [-9.68, 1.86, 18.63], [-8.06, 0.94, 19.93], [-9.69, 1.87, 20.55], [-11.27, 2.81, 21.22], [-9.69, 1.86, 22.55], [-9.68, 0.03, 23.2], [-8.12, 1.06, 24.0], [-11.3, 4.66, 6.84], [-12.91, 5.59, 7.46], [-9.68, 3.73, 8.12], [-12.91, 5.59, 9.43], [-9.68, 3.73, 10.09], [-11.3, 4.66, 10.74], [-9.68, 3.73, 12.04], [-11.3, 4.66, 12.7], [0.0, 5.59, 13.36], [-11.3, 4.66, 14.68], [0.0, 5.59, 15.34], [-9.68, 3.73, 16.0], [0.0, 5.59, 17.31], [-9.68, 3.73, 17.97], [-11.3, 4.66, 18.63], [-9.68, 3.74, 19.92], [-11.29, 4.66, 20.56], [-12.88, 5.57, 21.19], [-11.19, 4.74, 22.5], [-11.29, 2.79, 23.21], [-9.7, 3.75, 23.86], [-6.45, 1.86, 6.84], [-8.07, 2.79, 7.46], [-4.84, 0.93, 8.12], [-8.07, 2.79, 9.43], [-4.84, 0.93, 10.09], [-6.45, 1.86, 10.74], [-4.84, 0.93, 12.04], [-6.46, 1.86, 12.7], [-8.07, 2.8, 13.36], [-6.46, 1.86, 14.68], [-8.07, 2.8, 15.34], [-4.84, 0.93, 16.0], [-8.07, 2.8, 17.31], [-4.84, 0.93, 17.97], [-6.46, 1.86, 18.63], [-4.89, 0.97, 19.93], [-6.45, 1.86, 20.58], [-8.11, 2.83, 21.22], [-6.54, 1.85, 22.52], [-6.53, 5.58, 23.23], [-5.61, 1.1, 24.44], [-8.07, 4.66, 6.84], [-9.68, 5.59, 7.46], [-6.45, 3.73, 8.12], [-9.68, 5.59, 9.43], [-6.45, 3.73, 10.09], [-8.07, 4.66, 10.74], [-6.46, 3.73, 12.04], [-8.07, 4.66, 12.7], [-9.68, 5.59, 13.36], [-8.07, 4.66, 14.68], [-9.68, 5.59, 15.34], [-6.46, 3.73, 16.0], [-9.68, 5.59, 17.31], [-6.46, 3.73, 17.97], [-8.07, 4.66, 18.63], [-6.43, 3.71, 19.98], [-8.06, 4.68, 20.56], [-9.65, 0.03, 21.22], [-8.12, 4.72, 22.57], [-8.16, 2.83, 23.1], [-6.7, 3.63, 23.87], [-3.23, 1.86, 6.84], [-4.84, 2.79, 7.46], [-1.61, 0.93, 8.12], [-4.84, 2.79, 9.43], [-1.61, 0.93, 10.09], [-3.23, 1.86, 10.74], [-1.61, 0.93, 12.04], [-3.23, 1.86, 12.7], [-4.84, 2.8, 13.36], [-3.23, 1.86, 14.68], [-4.84, 2.8, 15.34], [-1.61, 0.93, 16.0], [-4.84, 2.8, 17.31], [-1.61, 0.93, 17.97], [-3.23, 1.86, 18.63], [-1.59, 0.96, 19.92], [-3.24, 1.83, 20.56], [-4.76, 2.73, 21.4], [-3.3, 1.76, 23.34], [-2.87, 5.49, 24.22], [-1.1, 0.9, 24.1], [-4.84, 4.66, 6.84], [-6.45, 5.59, 7.46], [-3.22, 3.73, 8.12], [-6.46, 5.59, 9.43], [-3.22, 3.73, 10.09], [-4.84, 4.66, 10.74], [-3.23, 3.73, 12.04], [-4.84, 4.66, 12.7], [-6.46, 5.59, 13.36], [-4.84, 4.66, 14.68], [-6.46, 5.59, 15.34], [-3.23, 3.73, 16.0], [-6.46, 5.59, 17.31], [-3.23, 3.73, 17.97], [-4.84, 4.66, 18.63], [-3.25, 3.68, 19.96], [-4.81, 4.66, 20.67], [-6.47, 5.59, 21.27], [-5.04, 4.59, 22.72], [-4.98, 2.81, 23.35], [-2.93, 3.64, 24.07], [-12.91, 1.86, 6.84], [-1.61, 2.79, 7.46], [-11.29, 0.93, 8.12], [-1.61, 2.79, 9.43], [-11.29, 0.93, 10.09], [-12.91, 1.86, 10.74], [-11.3, 0.93, 12.04], [-0.0, 1.86, 12.7], [-1.61, 2.8, 13.36], [-0.0, 1.86, 14.68], [-1.61, 2.8, 15.34], [-11.3, 0.93, 16.0], [-1.61, 2.8, 17.31], [-11.3, 0.93, 17.97], [-0.0, 1.86, 18.63], [-11.28, 0.94, 19.92], [-12.9, 1.86, 20.55], [-1.7, 2.72, 21.32], [-12.82, 1.8, 22.48], [-12.81, 5.57, 23.09], [-11.19, 0.87, 24.01], [-1.61, 4.66, 6.84], [-3.23, 5.59, 7.46], [-12.91, 3.73, 8.12], [-3.23, 5.59, 9.43], [-12.91, 3.73, 10.09], [-1.61, 4.66, 10.74], [-0.0, 3.73, 12.04], [-1.61, 4.66, 12.7], [-3.23, 5.59, 13.36], [-1.61, 4.66, 14.68], [-3.23, 5.59, 15.34], [-0.0, 3.73, 16.0], [-3.23, 5.59, 17.31], [-0.0, 3.73, 17.97], [-1.61, 4.66, 18.63], [-0.02, 3.7, 19.95], [-1.65, 4.68, 20.63], [-3.25, 0.04, 21.03], [-1.55, 4.7, 22.58], [-1.48, 2.79, 23.16], [-12.81, 3.76, 23.47], [-2.24, 4.94, 46.92], [-5.42, 0.04, 46.03], [-11.26, 4.94, 46.03], [-4.39, 3.5, 45.77], [-2.48, 3.63, 45.7], [-0.46, 3.13, 45.74], [-6.95, 1.49, 45.34], [-0.48, 0.64, 45.65], [-7.0, 4.43, 45.3], [-11.56, 3.61, 44.83], [-2.5, 1.86, 44.55], [-2.3, 4.73, 44.22], [-9.83, 3.29, 44.17], [-8.49, 0.19, 44.26], [-6.12, 2.93, 43.98], [-4.8, 0.36, 44.05], [-12.17, 1.86, 43.76], [-12.3, 4.72, 43.52], [-3.13, 0.68, 43.13], [-7.66, 1.71, 42.78], [-1.19, 3.31, 42.56], [-7.66, 4.52, 42.65], [-1.3, 0.72, 42.36], [-12.03, 0.67, 42.24], [-10.19, 0.68, 42.14], [-3.62, 2.13, 41.94], [-9.16, 2.97, 41.88], [-3.58, 4.91, 41.71], [-12.38, 2.14, 40.96], [-6.77, 0.18, 40.89], [-12.41, 4.93, 40.8], [-5.8, 3.48, 40.5], [-3.91, 3.42, 40.44], [-1.8, 3.48, 40.21], [-8.26, 1.76, 40.09], [-1.84, 0.58, 39.99], [-8.3, 4.57, 39.9], [-12.7, 3.4, 39.53], [-3.81, 1.98, 39.11], [-3.86, 4.77, 38.94], [-10.98, 3.54, 38.78], [-9.85, 0.19, 38.77], [-7.29, 2.95, 38.55], [-6.24, 0.71, 38.52], [-0.47, 2.01, 38.33], [-0.5, 4.81, 38.22], [-4.5, 0.63, 37.76], [-8.88, 1.8, 37.41], [-2.45, 3.37, 37.31], [-8.93, 4.6, 37.22], [-2.52, 0.69, 37.09], [-0.38, 0.6, 36.86], [-11.42, 0.74, 36.8], [-4.81, 2.18, 36.55], [-10.38, 3.0, 36.42], [-4.86, 4.97, 36.31], [-0.7, 2.14, 35.59], [-8.0, 0.18, 35.52], [-0.73, 4.93, 35.43], [-7.02, 3.48, 35.13], [-5.14, 3.42, 35.07], [-3.03, 3.48, 34.84], [-9.49, 1.76, 34.72], [-3.07, 0.58, 34.62], [-9.52, 4.57, 34.54], [-1.02, 3.4, 34.16], [-5.04, 1.98, 33.75], [-5.09, 4.77, 33.57], [-12.21, 3.54, 33.41], [-11.08, 0.19, 33.41], [-8.52, 2.95, 33.19], [-7.47, 0.71, 33.15], [-1.7, 2.01, 32.96], [-1.73, 4.81, 32.86], [-5.73, 0.63, 32.4], [-10.11, 1.8, 32.04], [-3.68, 3.37, 31.94], [-10.16, 4.6, 31.85], [-3.75, 0.69, 31.72], [-1.61, 0.6, 31.5], [-12.65, 0.74, 31.44], [-6.04, 2.18, 31.18], [-11.61, 3.0, 31.05], [-6.09, 4.97, 30.94], [-1.97, 2.14, 30.27], [-9.25, 0.21, 30.13], [-1.95, 4.92, 30.06], [-8.22, 3.48, 29.76], [-6.37, 3.47, 29.74], [-4.26, 3.53, 29.52], [-10.71, 1.76, 29.3], [-4.2, 0.5, 29.31], [-10.73, 4.55, 29.18], [-2.34, 3.35, 28.78], [-6.13, 1.95, 28.39], [-6.28, 4.65, 28.11], [-0.54, 3.26, 28.06], [-12.25, 0.24, 27.94], [-9.87, 3.07, 27.74], [-8.6, 0.55, 27.77], [-3.04, 1.89, 27.75], [-2.89, 4.69, 27.4], [-6.86, 0.74, 27.17], [-11.34, 1.74, 26.61], [-4.88, 3.37, 26.49], [-11.35, 4.43, 26.59], [-4.96, 0.37, 26.21], [-2.93, 0.65, 26.02], [-0.96, 0.77, 26.12], [-7.08, 1.82, 25.68], [-0.05, 2.99, 26.01], [-3.09, 2.34, 25.3]], "relaxed_positions_A": [[-9.68, 1.86, 6.84], [-11.29, 2.79, 7.46], [-8.06, 0.93, 8.12], [-11.3, 2.79, 9.43], [-8.06, 0.93, 10.09], [-9.68, 1.86, 10.74], [-8.07, 0.93, 12.04], [-9.68, 1.86, 12.7], [-11.3, 2.8, 13.36], [-9.68, 1.86, 14.68], [-11.3, 2.8, 15.34], [-8.07, 0.93, 16.0], [-11.3, 2.8, 17.31], [-8.07, 0.93, 17.97], [-9.68, 1.86, 18.63], [-8.05, 0.93, 19.95], [-9.7, 1.86, 20.57], [-11.27, 2.81, 21.23], [-9.71, 1.84, 22.57], [-9.7, 0.01, 23.23], [-8.17, 1.04, 24.08], [-11.3, 4.66, 6.84], [-12.91, 5.59, 7.46], [-9.68, 3.73, 8.12], [-12.91, 5.59, 9.43], [-9.68, 3.73, 10.09], [-11.3, 4.66, 10.74], [-9.68, 3.73, 12.04], [-11.3, 4.66, 12.7], [0.0, 5.59, 13.36], [-11.3, 4.66, 14.68], [0.0, 5.59, 15.34], [-9.68, 3.73, 16.0], [0.0, 5.59, 17.31], [-9.68, 3.73, 17.97], [-11.3, 4.66, 18.63], [-9.67, 3.73, 19.92], [-11.29, 4.66, 20.57], [-12.88, 5.59, 21.19], [-11.2, 4.74, 22.51], [-11.29, 2.78, 23.25], [-9.72, 3.73, 23.89], [-6.45, 1.86, 6.84], [-8.07, 2.79, 7.46], [-4.84, 0.93, 8.12], [-8.07, 2.79, 9.43], [-4.84, 0.93, 10.09], [-6.45, 1.86, 10.74], [-4.84, 0.93, 12.04], [-6.46, 1.86, 12.7], [-8.07, 2.8, 13.36], [-6.46, 1.86, 14.68], [-8.07, 2.8, 15.34], [-4.84, 0.93, 16.0], [-8.07, 2.8, 17.31], [-4.84, 0.93, 17.97], [-6.46, 1.86, 18.63], [-4.89, 0.97, 19.95], [-6.46, 1.85, 20.63], [-8.11, 2.82, 21.26], [-6.58, 1.82, 22.58], [-6.56, 5.54, 23.33], [-5.66, 1.1, 24.51], [-8.07, 4.66, 6.84], [-9.68, 5.59, 7.46], [-6.45, 3.73, 8.12], [-9.68, 5.59, 9.43], [-6.45, 3.73, 10.09], [-8.07, 4.66, 10.74], [-6.46, 3.73, 12.04], [-8.07, 4.66, 12.7], [-9.68, 5.59, 13.36], [-8.07, 4.66, 14.68], [-9.68, 5.59, 15.34], [-6.46, 3.73, 16.0], [-9.68, 5.59, 17.31], [-6.46, 3.73, 17.97], [-8.07, 4.66, 18.63], [-6.43, 3.7, 20.0], [-8.06, 4.67, 20.59], [-9.65, 0.03, 21.22], [-8.14, 4.71, 22.6], [-8.21, 2.81, 23.14], [-6.77, 3.6, 23.94], [-3.23, 1.86, 6.84], [-4.84, 2.79, 7.46], [-1.61, 0.93, 8.12], [-4.84, 2.79, 9.43], [-1.61, 0.93, 10.09], [-3.23, 1.86, 10.74], [-1.61, 0.93, 12.04], [-3.23, 1.86, 12.7], [-4.84, 2.8, 13.36], [-3.23, 1.86, 14.68], [-4.84, 2.8, 15.34], [-1.61, 0.93, 16.0], [-4.84, 2.8, 17.31], [-1.61, 0.93, 17.97], [-3.23, 1.86, 18.63], [-1.6, 0.95, 19.92], [-3.25, 1.84, 20.58], [-4.8, 2.72, 21.44], [-3.35, 2.0, 23.49], [-2.85, 5.51, 24.38], [-1.13, 0.95, 24.12], [-4.84, 4.66, 6.84], [-6.45, 5.59, 7.46], [-3.22, 3.73, 8.12], [-6.46, 5.59, 9.43], [-3.22, 3.73, 10.09], [-4.84, 4.66, 10.74], [-3.23, 3.73, 12.04], [-4.84, 4.66, 12.7], [-6.46, 5.59, 13.36], [-4.84, 4.66, 14.68], [-6.46, 5.59, 15.34], [-3.23, 3.73, 16.0], [-6.46, 5.59, 17.31], [-3.23, 3.73, 17.97], [-4.84, 4.66, 18.63], [-3.25, 3.68, 19.98], [-4.82, 4.65, 20.72], [-6.45, 5.55, 21.33], [-5.01, 4.56, 22.88], [-5.1, 2.76, 23.46], [-2.38, 3.75, 24.43], [-12.91, 1.86, 6.84], [-1.61, 2.79, 7.46], [-11.29, 0.93, 8.12], [-1.61, 2.79, 9.43], [-11.29, 0.93, 10.09], [-12.91, 1.86, 10.74], [-11.3, 0.93, 12.04], [0.0, 1.86, 12.7], [-1.61, 2.8, 13.36], [0.0, 1.86, 14.68], [-1.61, 2.8, 15.34], [-11.3, 0.93, 16.0], [-1.61, 2.8, 17.31], [-11.3, 0.93, 17.97], [0.0, 1.86, 18.63], [-11.28, 0.94, 19.92], [-12.9, 1.85, 20.57], [-1.7, 2.69, 21.34], [-12.81, 1.81, 22.5], [-12.83, 5.58, 23.12], [-11.2, 0.87, 24.04], [-1.61, 4.66, 6.84], [-3.23, 5.59, 7.46], [-12.91, 3.73, 8.12], [-3.23, 5.59, 9.43], [-12.91, 3.73, 10.09], [-1.61, 4.66, 10.74], [0.0, 3.73, 12.04], [-1.61, 4.66, 12.7], [-3.23, 5.59, 13.36], [-1.61, 4.66, 14.68], [-3.23, 5.59, 15.34], [0.0, 3.73, 16.0], [-3.23, 5.59, 17.31], [0.0, 3.73, 17.97], [-1.61, 4.66, 18.63], [-0.03, 3.7, 19.96], [-1.66, 4.68, 20.63], [-3.27, 0.05, 21.09], [-1.51, 4.67, 22.52], [-1.43, 2.81, 23.19], [-12.78, 3.77, 23.55], [-2.21, 4.99, 47.0], [-5.39, 0.09, 46.11], [-11.23, 4.99, 46.11], [-4.36, 3.54, 45.85], [-2.45, 3.68, 45.78], [-0.44, 3.18, 45.82], [-6.92, 1.54, 45.42], [-0.45, 0.69, 45.73], [-6.97, 4.48, 45.38], [-11.53, 3.66, 44.91], [-2.47, 1.9, 44.63], [-2.27, 4.78, 44.3], [-9.8, 3.34, 44.25], [-8.46, 0.24, 44.34], [-6.09, 2.97, 44.06], [-4.77, 0.41, 44.13], [-12.14, 1.91, 43.84], [-12.27, 4.77, 43.6], [-3.1, 0.73, 43.21], [-7.63, 1.76, 42.86], [-1.16, 3.36, 42.64], [-7.63, 4.57, 42.73], [-1.27, 0.76, 42.44], [-12.0, 0.71, 42.32], [-10.16, 0.73, 42.22], [-3.59, 2.18, 42.02], [-9.13, 3.02, 41.96], [-3.55, 4.96, 41.79], [-12.35, 2.18, 41.04], [-6.74, 0.22, 40.97], [-12.39, 4.98, 40.88], [-5.77, 3.53, 40.58], [-3.88, 3.47, 40.52], [-1.77, 3.53, 40.29], [-8.23, 1.8, 40.17], [-1.81, 0.62, 40.07], [-8.27, 4.61, 39.98], [-12.67, 3.44, 39.61], [-3.78, 2.02, 39.19], [-3.83, 4.82, 39.02], [-10.95, 3.59, 38.86], [-9.82, 0.24, 38.85], [-7.26, 3.0, 38.63], [-6.21, 0.75, 38.6], [-0.44, 2.06, 38.41], [-0.47, 4.86, 38.3], [-4.47, 0.67, 37.84], [-8.85, 1.84, 37.49], [-2.42, 3.42, 37.39], [-8.9, 4.64, 37.3], [-2.49, 0.73, 37.17], [-0.35, 0.65, 36.94], [-11.39, 0.79, 36.88], [-4.78, 2.23, 36.63], [-10.35, 3.04, 36.5], [-4.83, 5.02, 36.39], [-0.67, 2.18, 35.67], [-7.97, 0.22, 35.6], [-0.7, 4.98, 35.51], [-6.99, 3.53, 35.21], [-5.11, 3.47, 35.15], [-3.0, 3.53, 34.92], [-9.46, 1.8, 34.8], [-3.04, 0.62, 34.7], [-9.49, 4.61, 34.62], [-0.99, 3.44, 34.24], [-5.01, 2.02, 33.83], [-5.06, 4.82, 33.65], [-12.18, 3.59, 33.49], [-11.05, 0.24, 33.49], [-8.49, 3.0, 33.27], [-7.44, 0.75, 33.23], [-1.67, 2.06, 33.04], [-1.7, 4.86, 32.94], [-5.7, 0.67, 32.48], [-10.08, 1.84, 32.12], [-3.65, 3.42, 32.02], [-10.13, 4.64, 31.93], [-3.72, 0.73, 31.8], [-1.58, 0.65, 31.58], [-12.62, 0.79, 31.52], [-6.01, 2.23, 31.26], [-11.58, 3.04, 31.13], [-6.06, 5.02, 31.02], [-1.94, 2.19, 30.36], [-9.2, 0.26, 30.24], [-1.92, 4.97, 30.13], [-8.18, 3.53, 29.85], [-6.32, 3.52, 29.81], [-4.22, 3.58, 29.61], [-10.67, 1.81, 29.4], [-4.19, 0.54, 29.39], [-10.68, 4.59, 29.29], [-2.32, 3.4, 28.86], [-6.11, 1.99, 28.46], [-6.24, 4.68, 28.16], [-0.51, 3.3, 28.16], [-12.2, 0.25, 28.07], [-9.81, 3.11, 27.85], [-8.57, 0.57, 27.9], [-3.01, 1.94, 27.84], [-2.86, 4.73, 27.47], [-6.84, 0.78, 27.26], [-11.28, 1.75, 26.74], [-4.88, 3.42, 26.43], [-11.32, 4.44, 26.71], [-4.93, 0.47, 26.31], [-2.89, 0.71, 26.13], [-0.91, 0.81, 26.23], [-7.13, 1.83, 25.76], [0.03, 2.98, 26.13], [-3.01, 2.41, 25.38]], "largest_force_eV_per_A": 0.05}, "notes_on_the_results": {"warnings": ["SrBi₂Ta₂O₉'s bare levels, and so the dipole, are those of its partly filled plane, and may be far from a real surface's. So may the line-up, where the crystals hardly bond."]}, "run_times": ["structure search with the learned potential PET-MAD and D3 (280 atoms): 1,750 s on 16 vCPUs (AMD EPYC).", "r²SCAN+rVV10 potentials and edges of a bulk crystal in our DFT code, 2 runs (3 to 28 atoms): 4 to 16 s each on 16 vCPUs (AMD EPYC).", "HSE06 band edges of a bulk crystal in our DFT code (3 atoms): 4 s on 16 vCPUs (AMD EPYC).", "HSE06 band edges of a bulk crystal in our DFT code (28 atoms): 33 s on 60 vCPUs (AMD EPYC).", "r²SCAN+rVV10 relaxation of a slab in our DFT code, 8 runs (112 to 280 atoms): 74 to 3,938 s each on 16 vCPUs (AMD EPYC, Intel Xeon).", "r²SCAN+rVV10 single point of a slab in our DFT code, 7 runs (112 to 280 atoms): 30 to 1,467 s each on 16 vCPUs (AMD EPYC, Intel Xeon)."]}